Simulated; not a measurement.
{"material": "amorphous Ta₄₅Si₃₇Mg₁₈ oxynitride with 26% N", "family": "silicate, aluminate and oxynitride glasses", "design": {"Al": 0, "Mg": 18, "Sr": 0, "La": 0, "Y": 0, "Sc": 0, "Ta": 45, "Ti": 0, "nitrogen": 26}, "nominal_atomic_percent": {"Ta": 16.02, "Si": 13.17, "Mg": 6.41, "O": 47.66, "N": 16.75}, "method": "One small cell of this glass, which a learned potential quenched from the melt. r²SCAN in the DFT code relaxed the atoms without spin, in a cell whose volume the potential had set, and HSE06 was run on the result. A gap lies between a cell's highest filled and lowest empty levels at Γ, so tail and defect states count. The formation energy is from the elements' crystals and O₂ and N₂ molecules, with no correction. The quench is many orders of magnitude faster than any real melt's, and the glass has no hydrogen or pores, so a deposited film may be denser or lighter. This composition may crystallise, unmix or lose nitrogen when it is really melted.", "check_against_measurements": "None of these values has been checked against measurements.", "atoms_in_the_cell": {"Mg": 5, "N": 13, "O": 38, "Si": 10, "Ta": 13}, "shows_crystalline_order": false, "formation_energy_ev_per_atom": -2.398, "r2scan_gap_ev": 2.694, "hse06_gap_ev": 3.597, "relaxation": {"converged": true, "steps": 8, "energy_change_ev": -0.346, "largest_force_left_ev_per_angstrom": 0.051}, "structure_from_the_learned_potential": {"cubic_cell_side_angstrom": 10.303, "positions_angstrom": {"Mg": [[4.321, 0.36, 1.859], [5.002, 7.562, 0.642], [9.393, 6.838, 6.671], [2.494, 1.484, 7.75], [0.309, 4.969, 4.031]], "N": [[8.468, 4.01, 8.884], [7.179, 4.131, 1.671], [8.228, 1.777, 0.438], [9.171, 6.362, 3.157], [6.353, 4.988, 4.635], [5.914, 0.471, 6.356], [4.907, 9.608, 3.605], [3.374, 6.426, 7.534], [0.973, 0.626, 0.62], [5.971, 5.536, 7.337], [9.459, 9.332, 10.077], [8.969, 9.163, 7.308], [5.005, 7.408, 5.431]], "O": [[4.037, 4.409, 5.766], [4.3, 8.873, 7.942], [6.699, 7.236, 9.917], [8.506, 1.832, 5.384], [4.108, 1.106, 8.983], [8.906, 3.835, 3.798], [1.332, 3.341, 4.519], [3.854, 3.727, 8.198], [0.992, 5.25, 9.257], [6.335, 2.521, 8.982], [10.169, 8.021, 5.142], [7.88, 9.613, 4.844], [4.652, 9.454, 0.281], [7.536, 1.678, 2.91], [5.583, 4.748, 9.948], [2.931, 1.144, 3.081], [5.504, 1.963, 1.146], [0.582, 0.391, 5.455], [4.345, 7.076, 2.531], [10.084, 1.532, 3.135], [1.264, 10.186, 8.193], [9.182, 9.308, 2.505], [10.157, 5.043, 6.398], [1.002, 2.718, 7.882], [3.334, 3.74, 0.715], [0.809, 7.493, 7.692], [8.492, 1.441, 7.979], [3.386, 6.42, 0.163], [2.569, 8.653, 6.033], [6.566, 9.808, 8.849], [5.285, 2.434, 4.413], [8.536, 6.71, 8.451], [1.637, 5.461, 2.617], [7.75, 6.97, 5.668], [3.011, 1.263, 5.788], [1.747, 8.387, 9.967], [4.231, 4.385, 3.131], [6.742, 7.467, 3.253]], "Si": [[6.308, 6.268, 5.779], [3.856, 7.881, 6.678], [4.285, 4.996, 7.258], [7.936, 2.373, 9.15], [5.176, 7.936, 3.726], [4.972, 4.026, 4.501], [7.055, 2.456, 1.532], [4.916, 9.938, 9.042], [8.752, 2.223, 3.862], [0.848, 9.733, 9.743]], "Ta": [[0.707, 9.14, 6.528], [8.618, 8.115, 3.872], [10.274, 4.181, 8.037], [1.601, 1.595, 4.303], [9.556, 0.487, 1.299], [3.237, 5.332, 1.855], [2.069, 6.774, 9.002], [4.669, 3.016, 9.827], [8.105, 8.61, 8.958], [7.629, 5.231, 3.106], [7.813, 0.371, 6.438], [4.705, 0.724, 4.957], [7.031, 5.491, 8.986]]}}, "structure_relaxed_by_dft": {"cubic_cell_side_angstrom": 10.303, "positions_angstrom": {"Mg": [[4.295, 0.39, 1.871], [4.975, 7.569, 0.637], [9.36, 6.88, 6.686], [2.416, 1.446, 7.726], [0.37, 4.991, 4.083]], "N": [[8.482, 4.017, 8.813], [7.255, 4.138, 1.713], [8.262, 1.806, 0.382], [9.213, 6.338, 3.21], [6.341, 5.006, 4.629], [5.88, 0.388, 6.335], [4.857, 9.635, 3.616], [3.367, 6.456, 7.524], [0.929, 0.615, 0.611], [5.956, 5.547, 7.349], [9.389, 9.354, 10.058], [8.903, 9.113, 7.301], [5.007, 7.419, 5.423]], "O": [[4.048, 4.357, 5.802], [4.279, 8.879, 7.964], [6.647, 7.208, 9.909], [8.447, 1.824, 5.394], [4.079, 1.117, 8.981], [8.991, 3.752, 3.848], [1.415, 3.367, 4.53], [3.821, 3.798, 8.265], [1.003, 5.27, 9.243], [6.329, 2.526, 8.954], [10.166, 8.018, 5.152], [7.975, 9.609, 4.849], [4.602, 9.461, 0.298], [7.625, 1.639, 2.844], [5.605, 4.72, 10.018], [2.924, 1.242, 3.064], [5.533, 2.0, 1.146], [0.637, 0.405, 5.52], [4.364, 7.068, 2.535], [10.145, 1.47, 3.194], [1.191, 10.173, 8.2], [9.189, 9.257, 2.464], [10.174, 5.096, 6.363], [0.963, 2.747, 7.811], [3.355, 3.724, 0.724], [0.827, 7.504, 7.685], [8.476, 1.412, 7.944], [3.378, 6.43, 0.158], [2.585, 8.688, 6.031], [6.534, 9.809, 8.901], [5.349, 2.449, 4.36], [8.532, 6.69, 8.481], [1.643, 5.458, 2.536], [7.75, 6.966, 5.664], [3.036, 1.276, 5.786], [1.682, 8.373, 10.004], [4.147, 4.401, 3.199], [6.745, 7.56, 3.253]], "Si": [[6.314, 6.281, 5.782], [3.867, 7.9, 6.67], [4.265, 5.006, 7.271], [7.945, 2.38, 9.085], [5.176, 7.972, 3.717], [4.975, 4.019, 4.509], [7.102, 2.47, 1.5], [4.884, 9.944, 9.067], [8.785, 2.136, 3.88], [0.78, 9.71, 9.735]], "Ta": [[0.707, 9.109, 6.485], [8.611, 8.087, 3.811], [10.28, 4.225, 7.991], [1.633, 1.617, 4.307], [9.529, 0.485, 1.294], [3.263, 5.327, 1.846], [2.062, 6.784, 9.011], [4.681, 3.005, 9.825], [8.061, 8.597, 8.946], [7.745, 5.112, 3.209], [7.787, 0.327, 6.426], [4.719, 0.756, 4.945], [7.026, 5.489, 9.001]]}}, "run_times": ["a learned potential's quench at 7 K/ps in LAMMPS, 4 melts to a run, 4 runs (397 to 400 atoms): 2,689 to 3,466 s each on 4 vCPUs (AMD EPYC).", "a learned potential's quench of 6 small cells in LAMMPS (79 atoms): 163 s on 4 vCPUs (AMD EPYC).", "r²SCAN relaxation, 6 runs (79 to 81 atoms): 41 to 218 s each on 16 vCPUs (Intel Xeon).", "r²SCAN single point, 6 runs (79 to 81 atoms): 8 to 19 s each on 16 vCPUs (Intel Xeon).", "HSE06 single point, 6 runs (79 to 81 atoms): 18 to 44 s each on 16 vCPUs (Intel Xeon)."]}